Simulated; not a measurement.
{"formula": "Ba5Pd6Ge6", "space_group": "Im-3m", "property": "plasma frequency and Fermi velocity", "method": {"name": "r²SCAN", "program": "The DFT code and BoltzTraP2 26.3.1", "known_error": "In our tests on 28 metals, its plasma frequencies missed the measured ones by 13% in the median and were mostly too high, most of all in the magnets Fe and FeSn, at 1.7 and 2.6 times the measured."}, "notes": ["BoltzTraP2 interpolated the bands from 145 irreducible k-points. The sums over the Fermi surface are at 300 K, without spin–orbit coupling. The plasma frequency is Drude's, unscreened. All electrons are taken to have one mean free path λ, which isn't calculated. Correlations that make electrons heavier are left out."], "values": {"plasma_frequency_eV": 3.31, "rms_fermi_velocity_1e5_m_per_s": 4.95, "resistivity_times_mean_free_path_1e-16_ohm_m2": 24.6}, "structure": {"cell": {"a": 9.378}, "sites": [["Ba", "2a", 0, 0, 0], ["Ba", "8c", 0.25, 0.25, 0.25], ["Pd", "12d", 0.25, 0, 0.5], ["Ge", "12e", 0.3665, 0, 0]], "relaxed_in": "r²SCAN", "starting_structure": "a guess, made by putting other elements into another crystal's structure, and relaxing or resizing it with learned potentials"}, "ground_state": {"method": "r²SCAN", "program": "dft", "energy_above_hull_meV_per_atom": 72, "magnetic_order": "none"}, "notes_on_the_results": {"notes": ["On their own k-mesh, these sums have 0.42 states per eV and atom at the Fermi level."]}, "run_times": {"this_property": ["r²SCAN single point with band energies (17 atoms, 5×5×5 k-mesh, bands at 16 k-points): 28 s on 4 vCPUs (Intel Xeon).", "r²SCAN single point with band energies, 6 runs (17 atoms, 5×5×5 k-mesh): from 5 s (bands at 29 k-points) to 61 s (bands at 320 k-points) on 16 vCPUs, summing to 3.3 min.", "BoltzTraP2, band interpolation and Boltzmann transport, 4 runs (17 atoms, 6 bands): from 4 s (29 irreducible k-points) to 6 s (16 irreducible k-points) on 4 vCPUs (Intel Xeon), summing to 19 s.", "Together these used 56 vCPU-minutes."]}}